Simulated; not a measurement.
{"formula": "Fr2NaGdF6", "space_group": "Fm-3m", "property": "magnetic ordering temperature, exchange couplings and magnons", "method": {"name": "r²SCAN fit to collinear orders' energies, with a classical Monte Carlo", "program": "The DFT code and UppASD 6.0.2", "known_error": "Our tests had too few crystals with such spins to give its error."}, "notes": ["These values belong to the calculated collinear order, which may well not be the real one, and another order would have others.", "The couplings are from the energies of collinear orders, with the relaxed crystal held. 10 runs were made, in cells of up to 40 atoms. The k-meshes have 12 to 36 points.", "The values leave out spin–orbit coupling.", "The remaining notes are on the crystal's structure and ground state.", "Nearly all the compounds of Fr from which the hull is built are copies of like elements' compounds, so a missing competing phase is likelier than usual.", "The gap of a halide in r²SCAN is typically 25 to 35% too narrow, by our tests.", "With spin–orbit coupling a gap in r²SCAN is usually too narrow, so it needn't be nearer the real one than the gap without.", "r²SCAN can choose the wrong magnetic order, or give one to a crystal that really has none."], "caution": "The crystal's structure or ground state is in some doubt; see the notes after the results.", "structure": {"cell": {"a": 9.194}, "sites": [["Fr", "8c", 0.25, 0.25, 0.25], ["Na", "4a", 0, 0, 0], ["Gd", "4b", 0.5, 0.5, 0.5], ["F", "24e", 0.2578, 0, 0]], "relaxed_in": "r²SCAN", "starting_structure": "a guess, made by putting other elements into another crystal's structure, with its cell estimated from like compounds, by learned potentials and a fit to DFT's volumes"}, "values": {"curie_temperature_K": null}, "ground_state": {"method": "r²SCAN", "program": "dft", "energy_above_hull_meV_per_atom": 0, "magnetic_order": "ferromagnetic", "kind_of_order_is_decided_in_this_method": false}, "notes_on_the_results": {"notes": ["They are fitted to E = −Σ J e·e over pairs of unit vectors, so a positive J favours parallel spins. There are 2 couplings, out to 9.2 Å, which take in those of longer bonds. Of the couplings, 1 is too small to tell from none, and taken as none. The fit misses the energies by 0.00 meV per spin, where those energies span 0.00 meV per spin. The spins are Gd 7.0 μB, by the orders' net moments.", "No coupling reaches 0.01 meV, so its spins are as good as free, and there are no values.", "The remaining notes are on the crystal's structure and ground state.", "The magnetic order is undecided, since the lowest states are too close to rank with confidence."]}, "run_times": {"this_property": ["r²SCAN single point, 4 runs (20 atoms, 36 k-points, spin-polarised): 75 s to 2.0 min each on 4 vCPUs (Intel Xeon), summing to 6.1 min.", "r²SCAN single point, 6 runs (40 atoms, spin-polarised): from 28 s (12 k-points) to 4.5 min (16 k-points) on 16 vCPUs (Intel Xeon), summing to 9.8 min.", "Together these used 3.0 vCPU-hours."]}}